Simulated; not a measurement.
{"title": "Diffusion of Pt through MoP, as an interstitial", "series": ["Guests in MoP, between the sites", "Pt in conducting borides, oxides and phosphides, between the sites"], "method": "Plane-wave PAW DFT in our DFT code, in a neutral periodic cell of the ideal crystal, of fixed size, at 0 K, with no zero-point energy or spin–orbit coupling. The learned potential PET-OMat-S 1.0 proposed starting structures, and gives none of the values. r²SCAN relaxed them with quicker settings: a 2×2×2 k-mesh, a smearing of 0.2 eV, coarser grids, larger cores for a host's late metals, and plane waves that fade out around 390 eV. r²SCAN's energies are single points at those structures, on a 5×5×5 mesh (interpolated from a coarser one) with that cutoff at 570 eV and a search for lower electronic and magnetic states, and are extrapolated from a smearing of 0.1 eV to none. PBEsol, RPBE and optB86b-vdW gave single points on the coarse mesh, with spin only where r²SCAN has moments and with those structures stretched to each one's own lattice, and take r²SCAN's correction for the mesh.", "search": "The potential found 9 forms and tried 66 paths between them. r²SCAN then made 14 relaxations, screened the saddles that could matter by single points, and made 5 climbing-image elastic bands, from bent starts. No saddle's vibrations were calculated. The search lets the guest push out a host atom that stays near, but adds no other defect to the ideal crystal. This is diffusion through the perfect lattice, while in a real film grain boundaries are often much faster.", "definitions": "The migration barrier is the highest saddle of the lowest path found on which the guest can travel without end, over the defect's lowest form. The highest saddle over the guest's own element is the solution energy plus the barrier. The guest comes from face-centred cubic Pt. A relaxation volume is by how much the defect would swell the crystal at a fixed shape (which the bulk modulus also assumes), and directions are on the conventional cell's three axes.", "known_errors": "Interstitials' barriers in compounds haven't been checked against measurements. In tests, a final mesh 1.6 times as dense moved 9 barriers by 0.01 eV on average (0.4% of their size, and 0.03 eV at most), and 21 vacancies' formation energies by 0.03 eV on average (1.4% of their size, and 0.13 eV at most). Cells of twice the size moved 14 barriers by 0.09 eV on average (3.0% of their size, and 0.39 eV at most), and 12 vacancies' formation energies by 0.07 eV on average (2.3% of their size, and 0.29 eV at most). VASP in our DFT code's place moved 7 barriers by 0.01 eV on average (0.3% of their size, and 0.02 eV at most), and 4 vacancies' formation energies by 0.01 eV on average (0.3% of their size, and 0.02 eV at most). The search can miss a lower path or form. Of 53 routes that a test searched again, twice as hard and with other potentials, 4 ended with a saddle or a resting form over 0.1 eV lower, and 2 with one that much higher, by up to 23% of the barrier. ", "host": {"name": "MoP", "structure": "WC type", "space_group": "P-6m2 (187)", "r²SCAN lattice constants, Å": [3.236, 3.236, 3.181], "r²SCAN bulk modulus, GPa": 233, "supercell": "128 sites, at least 12.73 Å from their images", "formation energy, eV per atom": {"r²SCAN": -0.71, "PBEsol": -0.76, "RPBE": -0.63, "optB86b-vdW": -0.69}, "r²SCAN mean Bader charges, e": {"Mo": 0.81, "P": -0.81}, "r²SCAN chemical potentials, in eV from the pure elements'": {"Mo-rich": {"Mo": 0.0, "P": -1.41}, "P-rich": {"Mo": -1.41, "P": 0.0}}}, "values": {"migration barrier, eV": {"r²SCAN": 1.97, "PBEsol": 1.81, "RPBE": 1.81, "optB86b-vdW": 1.87}, "solution energy, eV": {"r²SCAN": 5.52, "PBEsol": 5.58, "RPBE": 5.29, "optB86b-vdW": 5.49}, "highest saddle over the guest's own element, eV": {"r²SCAN": 7.49, "PBEsol": 7.39, "RPBE": 7.1, "optB86b-vdW": 7.36}, "directions": "That barrier is for travel within the (0 0 1) plane or any equivalent.", "migration barrier in all three dimensions, eV": {"r²SCAN": 2.01, "PBEsol": 1.96, "RPBE": 1.85, "optB86b-vdW": 1.88}, "agreement": "r²SCAN, PBEsol, RPBE and optB86b-vdW put the migration barrier from 1.81 to 1.97 eV, a spread of 8% of r²SCAN's value."}, "rates": {"about": "Each is log₁₀ of a rate in s⁻¹, as ν exp(−E/kT) with that functional's energy. ν is 3.7 THz, the frequency in a sine-shaped well of the limiting hop's r²SCAN height, length and mass. That leaves out the entropy and the number of equivalent hops, which can add two or more decades, and an error of 0.1 eV is 0.75 decades at 400 °C.", "one interstitial's passages over the highest saddle": {"100 °C": {"r²SCAN": -14.1, "PBEsol": -11.9, "RPBE": -11.9, "optB86b-vdW": -12.7}, "400 °C": {"r²SCAN": -2.2, "PBEsol": -1.0, "RPBE": -1.0, "optB86b-vdW": -1.4}, "800 °C": {"r²SCAN": 3.3, "PBEsol": 4.1, "RPBE": 4.1, "optB86b-vdW": 3.8}}}, "the lowest form, in r²SCAN": {"form": "The guest lies off the sites, 1.87 Å from the nearest.", "guest's nearest atoms' distances, Å": {"P": [2.16, 2.16, 2.16], "Mo": [2.63, 2.63, 2.63, 2.63, 2.63, 2.63]}, "guest's Bader charge, e": -1.24, "guest's Bader volume, Å³": 16.0, "guest's moment, μB": 0.0, "relaxation volume, Å³": 23.6, "atoms around the guest (x y z from it, Å)": "P 1.86 1.08 0.00; P -0.01 -2.16 0.00; P -1.87 1.08 0.00; Mo 1.77 -1.02 1.65; Mo 1.77 -1.02 -1.65; Mo -1.78 -1.02 1.65; Mo 0.00 2.05 1.65; Mo -1.78 -1.02 -1.65; Mo 0.00 2.05 -1.65"}, "the highest saddle, in r²SCAN": {"on a hop in which": "the guest moves 1.76 Å and an atom of P moves 1.74 Å", "guest's nearest atoms' distances, Å": {"P": [2.18, 2.47, 2.64], "Mo": [2.46, 2.47, 2.65, 2.66]}, "guest's Bader charge, e": -0.78, "guest's Bader volume, Å³": 17.2, "guest's moment, μB": 0.0, "relaxation volume, Å³": 21.3, "atoms around the guest (x y z from it, Å)": "P 1.47 -1.62 -0.01; Mo -1.74 0.10 1.74; Mo -1.73 0.10 -1.75; P -1.57 1.91 -0.01; P 1.83 1.90 -0.01; Mo 2.05 0.06 1.68; Mo 2.05 0.06 -1.69; Mo 0.15 2.77 1.59; Mo 0.15 2.77 -1.61; Mo 0.19 -2.83 1.59; Mo 0.19 -2.83 -1.60; P -3.13 -0.92 -0.01; P 0.13 -0.87 3.15; P 0.13 -0.87 -3.16"}, "path": {"about": "Energies here are r²SCAN's with the quicker settings, over form A, which is the lowest with the final ones. These hops can be repeated without end, and each round advances the guest by 2.8 Å along [1 -1 0] on average.", "forms": {"A": {"energy, eV": 0.0, "form": "The guest lies off the sites, 1.87 Å from the nearest."}, "B": {"energy, eV": 1.06, "form": "The guest is on a site of P, 0.25 Å from its centre. An atom of P lies off the sites, 2.12 Å from the guest."}}, "hops": [{"from": "A", "to": "B", "in which": "the guest moves 1.76 Å and an atom of P moves 1.74 Å", "top, eV": 1.94}, {"from": "B", "to": "A", "in which": "the guest moves 1.76 Å and an atom of P moves 1.74 Å", "top, eV": 1.94}]}, "run_times": ["r²SCAN relaxation of the perfect supercell, in our DFT code (128 atoms): 72 s on 16 vCPUs (AMD EPYC).", "r²SCAN single points at the full cutoff, on the fine mesh with a search for lower electronic states, and on the coarse mesh, in our DFT code, 4 runs (128 to 129 atoms): 41 to 45 s each on one H100.", "single points in PBEsol, RPBE, optB86b-vdW, in our DFT code, 2 runs (128 to 129 atoms): 12 to 24 s each on one H100.", "relaxations of a reference crystal or molecule in each functional, in our DFT code, 8 runs (1 to 8 atoms): 12 to 364 s each on 8 vCPUs (AMD EPYC, AMD EPYC 9755, Intel Xeon, Intel Xeon Platinum 8488C).", "a search for forms and paths with the learned potential PET-OMat-S 1.0, which only proposes structures (129 atoms): 1,448 s on 8 vCPUs (AMD EPYC).", "a stretch of the search for the lowest path, which is many r²SCAN relaxations and elastic bands, in our DFT code (129 atoms): 170 s on one H100."]}